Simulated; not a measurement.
{"material": "Pm-3m LaB₆(111) on Fm-3m PbSe(100)", "family": "metals on semiconductors and insulators", "design": {"substrate": "PbSe", "film": "LaB6", "fit": 1}, "method": "One abrupt interface between two stoichiometric slabs in vacuum, at 0 K, with the film strained to the substrate. Indices are on the axes of each space group's standard setting. Each crystal was relaxed beforehand in r²SCAN+rVV10 in VASP. The learned potential PET-MAD ranked its faces and endings, and with D3 chose the arrangement, and but for magnetic metals and some other magnets set the film's thinning and inner displacements and each slab's far face, which DFT holds as they are. r²SCAN+rVV10 in our DFT code (PAW, 480 eV, dipole correction) relaxed up to 6 Å on each side of the interface, and the same atoms of each slab alone, for up to three pairs of endings. The values are those of the pair with the highest work of separation less the cost of its two cuts, which is the potential's less what the bare slabs gain in DFT. Band edges are those of the unstrained bulk crystals in HSE06, plus any spin–orbit shift, lined up by the atoms' potentials in each slab's middle, and followed to the interface along any field there. The spin–orbit shifts of PbSe are HSE06's own, on that build. They're how far the whole zone's edges move, against the mean potential, when the coupling is turned on.", "check_against_measurements": {"summary": "The barriers were compared with published measurements on 249 pairs, whatever face was measured and with a pair's two barriers related by its measured gap, and were 0.45 eV off for electrons and 0.53 for holes (root mean square), with the largest misses on wide gaps. Their differences between two substrates under one metal beat predicting none, though for electrons only narrowly without the gaps of over 5 eV, but those between two metals on one substrate didn't: they were 0.44 eV off against 0.38, though 70% of those measured at 0.2 eV or more had the right sign. The works were compared with those of 62 pairs, mostly from liquid drops on ceramics or glass and then raised by 28% (the median by which the solid metals' calculated surface energies exceed their liquids' measured surface tensions), and were 0.76 J/m² too high on average, most of all on nitrides, SiC and diamond, and their differences were worse than predicting none (1.04 against 0.54 J/m²). The dipole is unchecked. Where two metals' barriers were calculated to differ by 0.65 eV or more, the measured difference was typically a third of that, so a ranking of metals is the calculation's, and may not hold in real contacts. The 25 electron barriers that were calculated at 0.6 eV or less, with 1.5 eV or more for holes, were 0.5 eV too low on average. About a fifth of the library was added after this comparison: most of its magnets, ordered alloys and semimetals, every crystal of over 24 atoms, and those with Pr, Nd or a noble gas. Eleven electron barriers with those metals, seven of them Cr's, were then 0.77 eV off, or 0.43 without Cr on BN, which was 2.2 eV too low. Three more were stopped unfinished.", "properties": {"electron barrier": {"bar": "missed, with an error in a change of substrate of 0.63 eV, against a bar of 0.40 and 1.31 for predicting no change", "least_change_taken_as_resolved": "0.65 eV"}, "hole barrier": {"bar": "missed, with an error in a change of substrate of 0.80 eV, against a bar of 0.40 and 1.71 for predicting no change", "least_change_taken_as_resolved": "0.8 eV"}}, "failed": {"a barrier's change between two metals on one substrate": "an error of 0.44 eV, against a bar of 0.40 and 0.38 for predicting no change", "work of separation": "an error in a change of 1.04 J/m², against a bar of 0.45 and 0.54 for predicting no change"}}, "known_limit": "Against measurements of liquid metals on crystals with a gap, this method's works of separation did worse than predicting no change. They are those of ideal, clean faces, and can be many times the measured ones, above all on diamond, SiC and nitrides. Our DFT code often warns that a k-mesh, which is shifted off Γ, lacks the crystal's symmetry. For 107 bulk crystals with that warning, the HSE06 gaps were within 0.1 eV of VASP's. Its effect on the slabs is untested.", "warnings": ["Nothing tests how far the two crystals would react in time, or whether this interface could be grown. Other faces, endings or oxygen contents can give very different values."], "caution": "Some of these results are doubtful; see the notes after them.", "substrate": {"formula": "PbSe", "space_group": "Fm-3m", "lattice_lengths_A": [6.145, 6.145, 6.145], "face": "(100)", "cells_in_the_ending": 1, "outer_planes_before_relaxing": "PbSe, PbSe at 3.1 Å", "on_the_relaxed_bare_face": "each element's outermost atom lies at a depth of 0.0 Å for Se and 0.1 Å for Pb", "hse06_gap_eV": 0.15, "r2scan_rvv10_gap_without_spin_orbit_coupling_eV": 0.57, "spin_orbit_coupling_included": true, "bare_ionisation_energy_eV": 4.51, "bare_electron_affinity_eV": 4.36}, "film": {"formula": "LaB6", "space_group": "Pm-3m", "lattice_lengths_A": [4.148, 4.148, 4.148], "face": "(111)", "cells_in_the_ending": 1, "outer_planes_before_relaxing": "B₃, La at 0.5 Å, B₃ at 1.0 Å, B₃ at 2.4 Å", "on_the_relaxed_bare_face": "each element's outermost atom lies at a depth of 0.0 Å for B and 0.4 Å for La", "note": "The lattice lengths are the unstrained crystal's, and the bare levels the strained film's.", "bare_work_function_eV": 3.77}, "fit": "3 cells of LaB₆(111) on 5 of PbSe(100), with [10-1] along [001], in 94.4 Å² and 185 atoms; the film is strained by +4.8% and +0.8% in the plane and −1.8% along its normal", "values": {"electron_barrier_eV": null, "hole_barrier_eV": null, "work_of_separation_J_per_m2": 0.67, "shortest_distance_across_A": 2.72, "interface_dipole_eV": null}, "standard_errors": {"electron_barrier_eV": null, "hole_barrier_eV": null, "interface_dipole_eV": null}, "definitions": {"electron_barrier_eV": "The substrate's conduction edge less the Fermi level.", "hole_barrier_eV": "The Fermi level less the substrate's valence edge.", "work_of_separation_J_per_m2": "The energy to part the interface into two relaxed slabs, with the film still strained.", "shortest_distance_across_A": "The shortest distance between an atom of the substrate and one of the film.", "interface_dipole_eV": "How far joining raises the film's levels against the substrate's, from where a common vacuum level puts them.", "standard_errors": "Rough allowances for tied endings, a field in a slab, charge in r²SCAN's bands or a semimetal's gap on the k-mesh. They aren't statistical, and leave out the method's own error."}, "search": ["the learned potential PET-MAD, with D3's dispersion, relaxed 32 placings, and has a work of separation of 0.67 J/m² for this one", "PbSe ends, before relaxing and in one cell of its face, in PbSe, PbSe at 3.1 Å", "LaB₆ ends, before relaxing and in one cell of its face, in B₃, La at 0.5 Å, B₃ at 1.0 Å, B₃ at 2.4 Å"], "other_endings": [], "bonding": "shortest distance across 2.72 Å (B–Pb, the film's atom first); contacts within 1.17 times their covalent radii and 0.7 Å of both atoms' shortest: La–Se 4.2 per nm² at 3.14–3.52 Å, La–Pb 1.1 per nm² at 3.74 Å", "structure": {"cell_A": [[4.345, 4.345, 0.0], [-13.036, 8.69, 0.0], [0.0, 0.0, 48.0]], "symbols": "Pb Se Pb Se Pb Se Pb Se Pb Se Pb Se Pb Se Pb Se Pb Se Pb Se Pb Se Pb Se Pb Se Pb Se Pb Se Pb Se Pb Se Pb Se Pb Se Pb Se Pb Se Pb Se Pb Se Pb Se Pb Se Pb Se Pb Se Pb Se Pb Se Pb Se Pb Se Pb Se Pb Se Pb Se Pb Se Pb Se Pb Se Pb Se Pb Se Pb Se B B B La B B B B B B La B B B B B B La B B B B B B La B B B B B B La B B B B B B La B B B B B B La B B B B B B La B B B B B B La B B B B B B La B B B B B B La B B B B B B La B B B B B B La B B B B B B La B B B B B B La B B B", "substrate_atoms": 80, "positions_from_the_learned_potential_A": [[-6.52, 10.86, 6.93], [-8.69, 8.68, 6.91], [-8.69, 8.69, 9.81], [-6.52, 10.86, 9.81], [-6.52, 10.86, 13.02], [-8.69, 8.69, 13.02], [-8.69, 8.69, 16.09], [-6.52, 10.86, 16.09], [-6.52, 10.86, 19.16], [-8.69, 8.69, 19.16], [-8.69, 8.69, 22.23], [-6.52, 10.86, 22.23], [-6.46, 10.99, 25.43], [-8.61, 8.77, 25.29], [-8.5, 8.76, 28.39], [-6.39, 11.25, 28.33], [-2.18, 6.52, 6.93], [-4.35, 4.34, 6.91], [-4.35, 4.34, 9.81], [-2.18, 6.51, 9.81], [-2.17, 6.52, 13.02], [-4.35, 4.35, 13.02], [-4.35, 4.35, 16.09], [-2.17, 6.52, 16.09], [-2.17, 6.52, 19.16], [-4.35, 4.35, 19.16], [-4.35, 4.35, 22.23], [-2.17, 6.52, 22.23], [-2.33, 6.33, 25.38], [-4.46, 4.25, 25.21], [-4.77, 4.0, 28.35], [-2.6, 6.06, 28.36], [-6.52, 6.52, 6.93], [-4.35, 8.68, 6.91], [-4.35, 8.69, 9.81], [-6.52, 6.51, 9.81], [-6.52, 6.52, 13.02], [-4.35, 8.69, 13.02], [-4.35, 8.69, 16.09], [-6.52, 6.52, 16.09], [-6.52, 6.52, 19.16], [-4.35, 8.69, 19.16], [-4.35, 8.69, 22.23], [-6.52, 6.52, 22.23], [-6.63, 6.41, 25.28], [-4.5, 8.49, 25.49], [-4.58, 8.2, 28.46], [-6.81, 6.3, 28.34], [2.17, 2.17, 6.93], [-8.69, 13.03, 6.91], [4.34, 4.34, 9.81], [2.17, 2.17, 9.81], [2.17, 2.17, 13.02], [0.0, 0.0, 13.02], [0.0, 0.0, 16.09], [2.17, 2.17, 16.09], [2.17, 2.17, 19.16], [0.0, 0.0, 19.16], [0.0, 0.0, 22.23], [2.17, 2.17, 22.23], [-10.69, 10.98, 25.26], [0.09, 0.11, 25.24], [0.38, 0.43, 28.34], [-10.31, 11.33, 28.37], [-2.18, 2.17, 6.93], [-0.0, 4.34, 6.91], [-0.0, 4.34, 9.81], [-2.18, 2.17, 9.81], [-2.17, 2.17, 13.02], [-0.0, 4.35, 13.02], [-0.0, 4.35, 16.09], [-2.17, 2.17, 16.09], [-2.17, 2.17, 19.16], [-0.0, 4.35, 19.16], [-0.0, 4.35, 22.23], [-2.17, 2.17, 22.23], [-2.19, 2.23, 25.38], [0.07, 4.34, 25.47], [0.36, 4.36, 28.48], [-2.3, 2.31, 28.37], [-2.28, 3.3, 41.09], [3.1, 3.42, 41.08], [-1.12, 4.45, 41.09], [0.32, 1.82, 40.7], [1.59, 6.18, 40.42], [2.03, 4.49, 40.41], [0.34, 4.92, 40.42], [1.04, 4.22, 38.93], [0.59, 5.92, 38.95], [2.29, 5.48, 38.94], [-2.09, 4.25, 38.36], [0.61, 2.84, 37.99], [1.05, 1.12, 37.99], [-0.67, 1.56, 38.0], [0.03, 0.86, 36.54], [-0.39, 2.54, 36.55], [1.33, 2.13, 36.55], [1.29, 5.22, 36.09], [-9.07, 12.51, 35.59], [-1.38, 3.54, 35.58], [-10.34, 11.23, 35.6], [-2.38, 3.27, 34.15], [2.96, 3.53, 34.16], [-1.1, 4.54, 34.15], [0.33, 1.83, 33.79], [-2.81, 1.88, 33.23], [1.97, 4.52, 33.22], [0.27, 4.97, 33.23], [0.95, 4.26, 31.76], [0.53, 5.97, 31.78], [2.21, 5.5, 31.75], [-2.24, 4.14, 31.25], [0.46, 2.8, 31.11], [0.9, 1.21, 31.09], [-0.67, 1.63, 31.09], [-9.53, 10.54, 41.09], [-8.49, 6.32, 41.08], [-8.37, 11.69, 41.09], [-6.92, 9.06, 40.7], [-10.0, 9.08, 40.42], [-9.55, 7.38, 40.41], [-11.25, 7.82, 40.42], [-10.55, 7.12, 38.93], [-10.99, 8.82, 38.95], [-9.29, 8.38, 38.94], [-9.34, 11.49, 38.36], [-6.63, 10.08, 37.99], [-6.19, 8.36, 37.99], [-7.91, 8.81, 38.0], [-7.21, 8.1, 36.54], [-7.64, 9.78, 36.55], [-5.91, 9.37, 36.55], [-10.3, 8.12, 36.09], [-7.61, 6.72, 35.59], [-8.62, 10.78, 35.59], [-4.54, 9.79, 35.59], [-9.63, 10.5, 34.17], [-8.61, 6.45, 34.16], [-8.35, 11.78, 34.16], [-6.9, 9.09, 33.78], [-10.06, 9.12, 33.24], [-9.61, 7.42, 33.21], [-11.32, 7.86, 33.23], [-10.61, 7.16, 31.76], [-11.06, 8.85, 31.77], [-9.36, 8.42, 31.76], [-9.49, 11.43, 31.36], [-6.74, 10.08, 31.04], [-6.31, 8.51, 31.09], [-7.91, 8.9, 31.06], [-3.73, 9.09, 41.09], [-2.7, 4.87, 41.08], [-6.92, 5.9, 41.09], [-1.13, 7.62, 40.7], [-4.2, 7.63, 40.42], [-3.76, 5.93, 40.41], [-5.46, 6.37, 40.42], [-4.76, 5.67, 38.93], [-5.2, 7.37, 38.95], [-3.5, 6.93, 38.94], [-7.89, 5.69, 38.36], [-5.18, 4.29, 37.99], [-0.39, 6.91, 37.99], [-2.12, 7.36, 38.0], [-1.41, 6.65, 36.54], [-1.84, 8.34, 36.55], [-4.46, 3.58, 36.55], [-4.5, 6.67, 36.09], [-1.82, 5.27, 35.59], [-7.16, 5.0, 35.59], [-3.1, 3.99, 35.59], [-3.81, 9.08, 34.16], [-2.82, 4.99, 34.15], [-6.88, 6.01, 34.16], [-1.13, 7.61, 33.79], [-4.24, 7.71, 33.23], [-3.8, 6.0, 33.2], [-5.49, 6.45, 33.23], [-4.77, 5.77, 31.74], [-5.23, 7.46, 31.76], [-3.52, 7.03, 31.76], [-7.75, 5.9, 31.32], [-5.23, 4.31, 31.07], [-0.5, 7.08, 31.12], [-2.07, 7.51, 31.11]], "relaxed_positions_A": [[-6.52, 10.86, 6.93], [-8.69, 8.68, 6.91], [-8.69, 8.69, 9.81], [-6.52, 10.86, 9.81], [-6.52, 10.86, 13.02], [-8.69, 8.69, 13.02], [-8.69, 8.69, 16.09], [-6.52, 10.86, 16.09], [-6.52, 10.86, 19.16], [-8.69, 8.69, 19.16], [-8.69, 8.69, 22.23], [-6.52, 10.86, 22.23], [-6.47, 10.93, 25.41], [-8.6, 8.78, 25.32], [-8.51, 8.73, 28.4], [-6.41, 11.17, 28.34], [-2.18, 6.52, 6.93], [-4.35, 4.34, 6.91], [-4.35, 4.34, 9.81], [-2.18, 6.51, 9.81], [-2.17, 6.52, 13.02], [-4.35, 4.35, 13.02], [-4.35, 4.35, 16.09], [-2.17, 6.52, 16.09], [-2.17, 6.52, 19.16], [-4.35, 4.35, 19.16], [-4.35, 4.35, 22.23], [-2.17, 6.52, 22.23], [-2.27, 6.35, 25.35], [-4.47, 4.26, 25.24], [-4.74, 4.01, 28.35], [-2.5, 6.13, 28.36], [-6.52, 6.52, 6.93], [-4.35, 8.68, 6.91], [-4.35, 8.69, 9.81], [-6.52, 6.51, 9.81], [-6.52, 6.52, 13.02], [-4.35, 8.69, 13.02], [-4.35, 8.69, 16.09], [-6.52, 6.52, 16.09], [-6.52, 6.52, 19.16], [-4.35, 8.69, 19.16], [-4.35, 8.69, 22.23], [-6.52, 6.52, 22.23], [-6.62, 6.4, 25.29], [-4.47, 8.54, 25.47], [-4.54, 8.19, 28.38], [-6.77, 6.31, 28.35], [2.17, 2.17, 6.93], [-8.69, 13.03, 6.91], [4.34, 4.34, 9.81], [2.17, 2.17, 9.81], [2.17, 2.17, 13.02], [0.0, 0.0, 13.02], [0.0, 0.0, 16.09], [2.17, 2.17, 16.09], [2.17, 2.17, 19.16], [0.0, 0.0, 19.16], [0.0, 0.0, 22.23], [2.17, 2.17, 22.23], [-10.69, 10.96, 25.25], [0.09, 0.13, 25.25], [0.42, 0.4, 28.29], [-10.31, 11.31, 28.37], [-2.18, 2.17, 6.93], [-0.0, 4.34, 6.91], [-0.0, 4.34, 9.81], [-2.18, 2.17, 9.81], [-2.17, 2.17, 13.02], [0.0, 4.35, 13.02], [0.0, 4.35, 16.09], [-2.17, 2.17, 16.09], [-2.17, 2.17, 19.16], [0.0, 4.35, 19.16], [0.0, 4.35, 22.23], [-2.17, 2.17, 22.23], [-2.15, 2.24, 25.39], [0.05, 4.34, 25.47], [0.4, 4.38, 28.43], [-2.26, 2.32, 28.38], [-2.28, 3.28, 41.08], [3.1, 3.4, 41.07], [-1.12, 4.43, 41.08], [0.33, 1.8, 40.68], [1.59, 6.16, 40.41], [2.04, 4.47, 40.39], [0.34, 4.91, 40.41], [1.04, 4.21, 38.92], [0.6, 5.9, 38.93], [2.3, 5.46, 38.92], [-2.09, 4.23, 38.35], [0.61, 2.82, 37.98], [1.06, 1.1, 37.97], [-0.67, 1.55, 37.98], [0.04, 0.84, 36.53], [-0.39, 2.53, 36.53], [1.33, 2.11, 36.53], [1.29, 5.21, 36.08], [-9.07, 12.5, 35.61], [-1.37, 3.53, 35.59], [-10.34, 11.22, 35.61], [-2.38, 3.26, 34.15], [2.96, 3.53, 34.16], [-1.11, 4.53, 34.16], [0.31, 1.84, 33.8], [-2.8, 1.89, 33.23], [1.98, 4.52, 33.22], [0.25, 4.96, 33.24], [0.95, 4.25, 31.79], [0.52, 5.97, 31.8], [2.21, 5.51, 31.76], [-2.16, 4.24, 31.31], [0.46, 2.8, 31.1], [0.89, 1.21, 31.07], [-0.69, 1.64, 31.07], [-9.52, 10.52, 41.08], [-8.49, 6.3, 41.07], [-8.36, 11.68, 41.08], [-6.92, 9.05, 40.68], [-9.99, 9.06, 40.41], [-9.55, 7.37, 40.39], [-11.25, 7.8, 40.41], [-10.55, 7.1, 38.92], [-10.99, 8.8, 38.93], [-9.29, 8.36, 38.92], [-9.33, 11.47, 38.35], [-6.63, 10.07, 37.98], [-6.18, 8.34, 37.97], [-7.91, 8.79, 37.98], [-7.2, 8.08, 36.53], [-7.63, 9.77, 36.53], [-5.91, 9.35, 36.53], [-10.29, 8.1, 36.08], [-7.61, 6.71, 35.6], [-8.62, 10.77, 35.6], [-4.54, 9.78, 35.6], [-9.62, 10.5, 34.16], [-8.62, 6.44, 34.16], [-8.35, 11.77, 34.16], [-6.93, 9.1, 33.79], [-10.06, 9.14, 33.23], [-9.61, 7.42, 33.21], [-11.33, 7.86, 33.23], [-10.62, 7.16, 31.77], [-11.07, 8.87, 31.79], [-9.37, 8.43, 31.76], [-9.45, 11.47, 31.38], [-6.75, 10.09, 31.02], [-6.33, 8.49, 31.06], [-7.91, 8.9, 31.05], [-3.73, 9.07, 41.08], [-2.69, 4.85, 41.07], [-6.91, 5.88, 41.08], [-1.12, 7.6, 40.68], [-4.2, 7.61, 40.41], [-3.76, 5.92, 40.39], [-5.45, 6.36, 40.41], [-4.75, 5.65, 38.92], [-5.19, 7.35, 38.93], [-3.5, 6.91, 38.92], [-7.88, 5.68, 38.35], [-5.18, 4.27, 37.98], [-0.39, 6.89, 37.97], [-2.12, 7.34, 37.98], [-1.41, 6.63, 36.53], [-1.84, 8.32, 36.53], [-4.46, 3.56, 36.53], [-4.5, 6.65, 36.08], [-1.83, 5.26, 35.6], [-7.16, 4.98, 35.59], [-3.1, 3.98, 35.6], [-3.82, 9.06, 34.15], [-2.83, 4.99, 34.15], [-6.89, 5.99, 34.15], [-1.13, 7.64, 33.81], [-4.25, 7.71, 33.22], [-3.81, 5.98, 33.2], [-5.52, 6.42, 33.23], [-4.8, 5.74, 31.74], [-5.26, 7.45, 31.79], [-3.55, 7.0, 31.76], [-7.82, 5.85, 31.35], [-5.26, 4.28, 31.06], [-0.51, 7.05, 31.12], [-2.1, 7.48, 31.06]], "largest_force_eV_per_A": 0.024}, "notes_on_the_results": {"warnings": ["Spin–orbit coupling may close or invert PbSe's gap, so its edges may be out by a few tenths of an eV.", "The comparison with measurements had no search of the whole zone, and took every spin–orbit shift from r²SCAN, so it doesn't test how the edges of PbSe are found here."], "why_null": "Values of electron_barrier_eV, hole_barrier_eV and interface_dipole_eV that aren't known to be sound are left out."}, "run_times": ["structure search with the learned potential PET-MAD and D3 (185 atoms): 272 s on 16 vCPUs (Intel Xeon).", "r²SCAN+rVV10 potentials and edges of a bulk crystal in our DFT code (2 atoms): 4 s on 16 vCPUs (AMD EPYC).", "HSE06 band edges of a bulk crystal in our DFT code (2 atoms): 6 s on 16 vCPUs (AMD EPYC).", "r²SCAN+rVV10 relaxation of a slab in our DFT code, 3 runs (80 to 185 atoms): 209 to 1,210 s each on 16 vCPUs (AMD EPYC, Intel Xeon).", "r²SCAN+rVV10 single point of a slab in our DFT code, 3 runs (80 to 185 atoms): 38 to 508 s each on 16 vCPUs (AMD EPYC, Intel Xeon).", "HSE06 band edges of PbSe, at listed points and over the zone, in our DFT code (2 atoms): 9 s on 16 vCPUs (Intel Xeon).", "HSE06 band edges of PbSe over the zone, without and with spin–orbit coupling, each started from r²SCAN, in our DFT code (2 atoms): 41 s on 16 vCPUs (Intel Xeon)."]}